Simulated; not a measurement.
{"property": "local vibrational modes of a defect", "host": "monoclinic HfO₂", "formula": "HfO2", "defect": "Si on a site of Hf paired with an interstitial N", "symbol": "Si_Hf–N_i", "charge": "-1", "space_group_of_the_host": "P2_1/c", "series": ["Local modes of an interstitial N paired with another defect, in monoclinic HfO₂", "Local modes of Si_Hf–N_i in monoclinic HfO₂, by charge", "Local modes of Si_Hf–N_i(-1) across hosts"], "method": "Every value is calculated by DFT, and not measured, in the plane-wave PAW program VASP 6.6.1, and is in the meta-GGA r²SCAN unless it's under another method's name. The cell has 96 sites, on the lattice of r²SCAN in our DFT code, with one mean-value k-point, a cutoff of 500 eV and the PAW files Hf_sv_GW, N_GW_new, O_GW_new and Si. Its charge has a uniform background, and its forces no correction for that. Each run began with a rough one in PBEsol, from neutral atoms, whose mismatch in charge can set off a BRMIX warning there. The form and spin that it starts from were the lowest at this charge in HSE06, in a search of many sites, shapes and spins in our DFT code, on an earlier build, in which this charge is stable for some Fermi levels. That leaves out states whose carrier spreads into the host's bands. Such a search misses a lower form in about 4% of cases. r²SCAN relaxed that start, and moved each light atom (Si#1 and N#2) by ±0.02 Å along three axes. The other force constants began as the perfect supercell's in r²SCAN, with guessed springs for new bonds. Those that a local mode needs were then calculated, by further moves along it, until at least 95% of it lay along calculated moves. That analysis is by our own code. To compare methods, the screened hybrid HSE06 and the GGAs PBEsol and RPBE were each set to relax the defect in that cell, and to move it there along the highest of those modes, up to three (only the highest of a degenerate set), allowing for a small change in their shape. All keep that one lattice. Each method's own would change its values. There is no dispersion term, spin–orbit coupling, temperature or zero-point expansion of the lattice.", "lab_check": "For modes of heavier atoms, r²SCAN passed a check against 45 measured lines in semiconductors, with none in an oxide. It found no mode for one. Its harmonic values of the rest were 2.0% off on average and 9% at worst, and its changes between defects in one host were 8% off, with the right sign in 269 of the 270 that were over 3%. HSE06 was about 2% off, and PBEsol and RPBE 3 to 4% too low. Over both H and heavier atoms, 45 isotope shifts were 4.6% off. Most of the measured lines were read in abstracts, reviews and tables, and no mode in a gap of the host's bands was among them.", "known_error": "In 95 defects in oxides, nitrides and other crystals with wide gaps, a cell of about twice this size changed local modes by 0.5% on average and 2.6% at most, but for one that relaxed otherwise. A 2×2×2 k-mesh changed those of about 120 defects by 0.2% on average and 3% at most. Harder PAW files at 950 eV changed 115 defects' modes by 0.5% on average and 7% at most. Moving every atom changed three defects' by at most 0.2%. A mode near a band's edge can count as local in one cell and not in another, and one can be missed if it's weakly localised, above all in a gap, or if it lies mostly on a displaced neighbour. Under 1,000 cm⁻¹ HSE06's values, which come from its forces, are now and then rough. ", "definitions": "A local mode here lies outside the perfect crystal's phonon bands (over 1% above their top, or in a gap and 2.5% clear of them), and has at least 30% of its kinetic energy on the light atoms and their neighbours. The defect's other atoms may have modes of their own, which are given apart, and only where they were calculated and lie over 2% above the bands. The point group is that of the atoms within about 3 Å of the defect, to 0.05 Å. Modes that it makes degenerate are given as one, at their mean, since the cell's shape and its k-points can split them, and can lower the point group too. Wavenumbers are harmonic unless they're called anharmonic, and are for each element's commonest isotope. Whether a mode shows in infrared absorption or Raman scattering isn't calculated. A light atom's force constants and own wavenumbers are with every other atom held, along its three principal axes, and aren't lines of a spectrum. Its quartiles are those of the wavenumbers among which its kinetic energy along that axis is shared once all atoms move. Inside the host's bands these are rough, since they rest mostly on the perfect crystal's force constants, and are no sharp lines. A small v is a vacancy.", "structure_in_r²SCAN": {"shape": "One Si lies 0.58 Å from a 7-fold site of Hf, with 3 O at 1.65 to 1.69 Å and 1 N at 1.76 Å. One N lies 0.90 Å from a 4-fold site of O, with 1 O at 1.45 Å, 1 Si at 1.76 Å and 2 Hf at 2.23 to 2.57 Å. Those two atoms are 1.76 Å apart. Of the host's other atoms, these have drawn apart: Hf–O from 2.25 to 3.00 Å.", "point_group": "C1", "atoms_Å": {"Si#1": "0.000 0.000 0.000", "N#2": "-1.175 0.741 -1.085", "O#3": "-0.885 2.158 -1.016", "O#4": "0.562 -1.357 -0.742", "O#5": "1.208 1.111 0.202", "O#6": "0.097 -0.497 1.616", "Hf#7": "-2.340 0.388 -2.958", "Hf#8": "-2.770 2.616 -0.346"}, "largest_force_left_eV/Å": 0.005}, "electrons_in_r²SCAN": {"net_spin_μB": 0, "least_gap_within_one_spin_at_the_k_point_eV": 3.71, "energies_of_other_net_spins_above_it_unrelaxed_eV": {"2 μB": 4.1}}, "top_of_the_host's_phonon_bands_in_r²SCAN": "820 cm⁻¹, from the force constants of a perfect cell of 144 sites. Those lack the long-range field of the longest longitudinal optical waves, which may lie higher, or in a gap. Without that field a gap among the optical bands can also close, and a mode in it then isn't listed.", "local_modes": [{"r²SCAN_wavenumber_cm⁻¹": 976, "degeneracy": 1, "lies": "19% above the host's phonon bands", "motion": "It mainly stretches O#3–N#2.", "shares_of_its_kinetic_energy": {"O#3": 0.48, "N#2": 0.43, "Si#1": 0.03, "O#5": 0.02}, "moves_for_a_longest_of_1": {"Si#1": "-0.15 -0.05 -0.12", "N#2": "-0.01 -0.99 0.12", "O#3": "0.25 0.94 -0.17", "O#4": "-0.02 0.05 0.02", "O#5": "0.15 0.15 0.00", "O#6": "0.00 -0.04 0.09"}, "changes_of_bonds_with_those_moves": {"Si#1–O#5": 0.37, "Si#1–O#6": 0.2, "Si#1–N#2": -0.63, "N#2–O#3": 1.93, "N#2–Hf#8": 0.69}, "isotopes_in_r²SCAN": [{"change": "³⁰Si in place of ²⁸Si at Si#1", "wavenumber_cm⁻¹": 975, "shift_cm⁻¹": -0.9}, {"change": "¹⁵N in place of ¹⁴N at N#2", "wavenumber_cm⁻¹": 962, "shift_cm⁻¹": -13.7}, {"change": "¹⁸O in place of ¹⁶O at O#3", "wavenumber_cm⁻¹": 951, "shift_cm⁻¹": -25.2}], "by_method_cm⁻¹": {"r²SCAN": 976, "HSE06": 1045, "PBEsol": 974, "RPBE": 956}, "methods'_range_as_%_of_their_mean": 9.0}, {"r²SCAN_wavenumber_cm⁻¹": 912, "degeneracy": 1, "lies": "11% above the host's phonon bands", "shares_of_its_kinetic_energy": {"O#5": 0.4, "Si#1": 0.27, "O#4": 0.19, "O#3": 0.02, "N#2": 0.02}, "moves_for_a_longest_of_1": {"Si#1": "-0.16 -0.55 -0.25", "N#2": "0.01 0.24 -0.01", "O#3": "-0.06 -0.22 0.03", "O#4": "-0.24 0.55 0.33", "O#5": "0.70 0.71 -0.01", "O#6": "-0.06 -0.11 0.17"}, "changes_of_bonds_with_those_moves": {"Si#1–O#4": -1.2, "Si#1–O#5": 1.51, "Si#1–O#6": 0.27, "N#2–O#3": -0.45, "N#2–Hf#8": -0.17}, "isotopes_in_r²SCAN": [{"change": "³⁰Si in place of ²⁸Si at Si#1", "wavenumber_cm⁻¹": 904, "shift_cm⁻¹": -7.9}, {"change": "¹⁸O in place of ¹⁶O at O#5", "wavenumber_cm⁻¹": 905, "shift_cm⁻¹": -7.6}], "by_method_cm⁻¹": {"r²SCAN": 912, "HSE06": 917, "PBEsol": 873, "RPBE": 876}, "methods'_range_as_%_of_their_mean": 4.9}, {"r²SCAN_wavenumber_cm⁻¹": 897, "degeneracy": 1, "lies": "9% above the host's phonon bands", "motion": "It mainly stretches O#4–Si#1.", "shares_of_its_kinetic_energy": {"O#4": 0.44, "O#5": 0.24, "Si#1": 0.15, "O#6": 0.08}, "moves_for_a_longest_of_1": {"Si#1": "-0.36 0.26 -0.01", "N#2": "0.12 0.08 0.12", "O#3": "-0.04 -0.14 0.00", "O#4": "0.36 -0.80 -0.48", "O#5": "0.52 0.51 -0.03", "O#6": "-0.08 -0.19 0.37"}, "changes_of_bonds_with_those_moves": {"Si#1–O#4": 1.33, "Si#1–O#5": 0.81, "Si#1–O#6": 0.51, "Si#1–N#2": -0.47, "N#2–O#3": -0.25, "N#2–Hf#7": 0.17}, "isotopes_in_r²SCAN": [{"change": "³⁰Si in place of ²⁸Si at Si#1", "wavenumber_cm⁻¹": 893, "shift_cm⁻¹": -4.6}], "by_method_cm⁻¹": {"r²SCAN": 897, "HSE06": 902, "PBEsol": 863, "RPBE": 871}, "methods'_range_as_%_of_their_mean": 4.3}, {"r²SCAN_wavenumber_cm⁻¹": 846, "degeneracy": 1, "lies": "3% above the host's phonon bands, but so near them that the longest longitudinal optical waves, which the cell lacks, may reach it", "motion": "It's shared by Si#1 and N#2.", "shares_of_its_kinetic_energy": {"N#2": 0.46, "Si#1": 0.22, "O#5": 0.07, "O#4": 0.04, "O#6": 0.03, "O#3": 0.02}, "moves_for_a_longest_of_1": {"Si#1": "0.18 -0.15 0.43", "N#2": "-0.68 0.06 -0.73", "O#3": "0.06 0.19 0.02", "O#4": "0.04 -0.21 -0.16", "O#5": "0.25 0.26 -0.03", "O#6": "-0.03 0.06 -0.23"}, "changes_of_bonds_with_those_moves": {"Si#1–O#4": 0.27, "Si#1–O#5": 0.27, "Si#1–O#6": -0.7, "Si#1–N#2": 1.38, "N#2–O#3": 0.31, "N#2–Hf#7": -0.96, "N#2–Hf#8": -0.25}, "isotopes_in_r²SCAN": [{"change": "³⁰Si in place of ²⁸Si at Si#1", "wavenumber_cm⁻¹": 840, "shift_cm⁻¹": -6.1}, {"change": "¹⁵N in place of ¹⁴N at N#2", "wavenumber_cm⁻¹": 834, "shift_cm⁻¹": -11.8}]}], "light_atoms_in_r²SCAN": [{"atom": "Si#1", "neighbours_Å": {"O#4": 1.645, "O#5": 1.653, "O#6": 1.694, "N#2": 1.762}, "principal_axes": [{"axis": "0.44 0.58 0.69", "force_constant_eV/Å²": 42.0, "own_wavenumber_cm⁻¹": 639, "quartiles_cm⁻¹": [400, 530, 850]}, {"axis": "-0.43 0.80 -0.41", "force_constant_eV/Å²": 38.7, "own_wavenumber_cm⁻¹": 613, "quartiles_cm⁻¹": [390, 520, 850]}, {"axis": "0.79 0.12 -0.60", "force_constant_eV/Å²": 26.2, "own_wavenumber_cm⁻¹": 504, "quartiles_cm⁻¹": [260, 390, 650]}]}, {"atom": "N#2", "neighbours_Å": {"O#3": 1.449, "Si#1": 1.762, "Hf#7": 2.233, "Hf#8": 2.57}, "principal_axes": [{"axis": "-0.40 0.76 -0.52", "force_constant_eV/Å²": 30.0, "own_wavenumber_cm⁻¹": 763, "quartiles_cm⁻¹": [560, 850, 980]}, {"axis": "-0.55 -0.65 -0.52", "force_constant_eV/Å²": 26.4, "own_wavenumber_cm⁻¹": 716, "quartiles_cm⁻¹": [530, 760, 850]}, {"axis": "0.73 -0.07 -0.68", "force_constant_eV/Å²": 6.7, "own_wavenumber_cm⁻¹": 361, "quartiles_cm⁻¹": [270, 330, 400]}]}], "bonds_by_method_Å": {"mean from Si#1 to O#4, O#5 and O#6": {"r²SCAN": 1.664, "HSE06": 1.662, "PBEsol": 1.679, "RPBE": 1.679}, "N#2–O#3": {"r²SCAN": 1.449, "HSE06": 1.427, "PBEsol": 1.437, "RPBE": 1.452}}, "host_crystal": {"primitive_cell_Å": ["5.1136 0.0000 -0.0068", "0.0000 5.1816 0.0000", "-0.8647 0.0000 5.2237"], "supercell_matrices": {"96 sites": [[0, 0, -2], [2, 0, 1], [-1, -2, 0]]}}, "run_times": ["r²SCAN relaxation, force constants and local modes, in VASP, in the small cell (97 atoms): 3,060 s on 32 vCPUs (Intel Xeon).", "HSE06 relaxation and displacements, in VASP, in the small cell (97 atoms): 6,336 s on 32 vCPUs (Intel Xeon).", "PBEsol relaxation and displacements, in VASP, in the small cell (97 atoms): 1,881 s on 16 vCPUs (AMD EPYC).", "RPBE relaxation and displacements, in VASP, in the small cell (97 atoms): 1,395 s on 16 vCPUs (AMD EPYC).", "r²SCAN single point at another spin, in VASP, in the small cell (97 atoms): 217 s on 32 vCPUs (Intel Xeon)."]}